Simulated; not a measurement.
{"property": "nucleation of a metal on a surface: a small cluster, flat against heaped", "metal": "W", "atoms": 2, "substrate": "TiN(111), with a full layer of O in the places of the next N", "series": ["W clusters on TiN(111), with a full layer of O in the places of the next N, by the number of atoms", "Clusters of 2 atoms on TiN(111), with a full layer of O in the places of the next N, by the metal", "Clusters of 2 W atoms, by the substrate"], "slab": "The slab was cut from the bulk crystal, with 7 atomic layers, of which 4 are Ti. The lowest 3 are held at the bulk's places. A held layer of O covers its back. Its cell has 108 atoms. The full, ordered layer is an idealised ending.", "method": "Plane-wave PAW DFT, with a dipole correction, a 3×3 k-mesh and 0.15 eV of Gaussian smearing, from which the energies are extrapolated to none. r²SCAN+rVV10 (cutoff 570 eV) chose the structures. RPBE (510 eV) and PBEsol (510 eV) relaxed those again wherever they give a value, with no wider search. All are on r²SCAN+rVV10's lattice. In the DFT code each final energy had a search for lower electronic states with collinear spins, which doesn't try every magnetic order. There is no spin–orbit, zero-point or thermal term, and no vibrations were calculated. The free atom is in each method's lowest state, which needn't be the real atom's.", "search": "The learned potentials PET-MAD-S v1.6.0 and PET-OMat-S v1.0.0 (with D3) and a third one relaxed 350 random, grown and altered starts, and any that split or came within 4.3 Å of its periodic image was dropped. r²SCAN+rVV10 at 450 eV on a 2×2 k-mesh shifted off Γ began to relax 19 of their low structures, and went on with 6, of which 3 had the full settings. A potential also chose some of the relaxations' steps, but every structure here ends on DFT's own forces (at most 0.06 eV/Å, or 0.08 in the other relaxed methods).", "definitions": "A cluster is heaped if an atom sits on top of others, or stands over 1.2 Å above one and clearly further from the slab, so an upright one counts. Any other is called flat, and can be tilted, puckered or even three-dimensional. Either may be a saddle. One under which a bond of the slab has parted counts apart, as reacted. Reactions, alloying and defects weren't searched for. But for their difference, the energies are of the lower of flat and heaped, and a positive binding is a gain.", "known_errors": "This method missed our own marks against measurements. In r²SCAN+rVV10, dimers' binding on metals had a median error of 47% (0.09 eV; always guessing the measured median gives 34%), too strong in 6 of 14, with the right sign in 10 of 11 changes over 0.1 eV. Lone atoms' binding, nearly all on metals, had a median error of 26% (0.53 eV; always guessing the measured median gives 15%), too strong in 21 of 26, with the right sign in 48 of 62 changes over 0.1 eV. Whether the flat cluster of six is the lower gave the observed wetting in 50 of 59 pairs, and wrongly said 'wets' in 9 and 'does not wet' in 0, while guessing that metals alone are wetted gets 50. No nitride, silica or passivated face was among these. A search of twice the effort from another seed, on 25 random pairs of this sort, ended over 0.1 eV lower for 8 of 129 structures and as much higher for 1 (by at most 1.2 eV, or 11% of that one's binding against free atoms). It found 6 forms that the first hadn't, and missed 3. With a denser mesh (and a metal one layer thicker) or a wider sheet, the binding per atom of 12 clusters of four against free atoms moved by at most 0.09 eV (2%). Heaped less flat moved by at most 0.11 eV (10% of its mean size), but for one case whose new search missed the lowest heap, by 2.0 eV.", "doubts": ["Some of these results are doubtful; see the notes after them."], "energies_eV": {"heaped less flat, for the whole cluster (positive if flat is lower)": {"r²SCAN+rVV10": 0.94, "RPBE": 0.45, "PBEsol": 0.77}, "binding per atom, against lone adatoms": {"r²SCAN+rVV10": 0.19, "RPBE": 0.07, "PBEsol": -0.24}, "binding of the last atom, against a lone adatom": {"r²SCAN+rVV10": 0.38, "RPBE": 0.14, "PBEsol": -0.47}, "energy per atom over the bulk metal": {"r²SCAN+rVV10": 4.29, "RPBE": 4.06, "PBEsol": 4.34}, "binding per atom, against free atoms": {"r²SCAN+rVV10": 4.06, "RPBE": 3.6, "PBEsol": 4.81}}, "agreement_on_the_sign": {"heaped less flat, for the whole cluster (positive if flat is lower)": "all 3 methods agree", "binding per atom, against lone adatoms": "the methods disagree"}, "reacted_over_the_lowest_intact_in_r²SCAN+rVV10_eV": -1.97, "structures_in_r²SCAN+rVV10": {"surface_cell_ang": [[10.35, 0.0], [-5.17, 8.96]], "flat": {"shape": "a line", "raised_atoms": 0, "distances_between_neighbours_ang": [2.26], "each_atom's_nearest_in_the_slab_ang": ["O 1.97, O 1.97", "O 1.96"], "heights_over_the_clean_slab's_highest_atom_but_H_ang": [1.29, 1.95], "largest_move_of_a_slab_atom_but_H_ang": 0.23, "bader_charge_e": 1.69, "atoms'_Hirshfeld_moments_muB": [-0.2, 2.0], "moment_of_the_cell_muB": 1.9, "work_function_eV": 4.09, "binding_within_the_cluster_lifted_off_and_frozen_eV": 3.59, "binding_of_that_frozen_cluster_to_the_slab_eV": 4.53, "distance_to_its_periodic_image_ang": 8.2, "atoms_from_its_middle_ang": ["W 0.53 -0.94 -0.33", "W -0.53 0.94 0.33"], "nearest_slab_atoms_ang": ["O -0.90 1.55 -1.49", "O -0.92 -1.65 -1.45", "O 1.88 -0.03 -1.45", "Ti 0.01 -0.02 -2.60", "O 1.69 -2.94 -1.54", "Ti -0.01 -3.08 -2.64", "Ti 2.66 -1.54 -2.64"]}, "heaped": {"shape": "a line", "raised_atoms": 1, "distances_between_neighbours_ang": [2.26], "each_atom's_nearest_in_the_slab_ang": ["O 3.64", "O 1.99, O 1.99, O 1.99"], "heights_over_the_clean_slab's_highest_atom_but_H_ang": [3.39, 1.13], "largest_move_of_a_slab_atom_but_H_ang": 0.2, "bader_charge_e": 1.42, "atoms'_Hirshfeld_moments_muB": [2.9, -0.1], "moment_of_the_cell_muB": 2.9, "work_function_eV": 4.07, "binding_within_the_cluster_lifted_off_and_frozen_eV": 3.58, "binding_of_that_frozen_cluster_to_the_slab_eV": 3.6, "distance_to_its_periodic_image_ang": 10.3, "atoms_from_its_middle_ang": ["W 0.00 0.00 1.13", "W 0.00 0.00 -1.13"], "nearest_slab_atoms_ang": ["O 0.88 1.52 -2.06", "O -1.76 0.00 -2.06", "O 0.88 -1.52 -2.06", "Ti -0.89 -1.55 -3.29", "Ti -0.89 1.54 -3.29", "Ti 1.78 0.00 -3.29", "N 0.00 0.00 -4.43"]}, "reacted": {"shape": "a line", "distances_between_neighbours_ang": [2.64], "each_atom's_nearest_in_the_slab_ang": ["O 1.91, O 1.95, O 2.01", "O 1.91, O 1.95, O 2.01"], "heights_over_the_clean_slab's_highest_atom_but_H_ang": [1.06, 1.06], "slab_bonds_parted": {"O–Ti": 3}, "largest_move_of_a_slab_atom_but_H_ang": 2.6, "bader_charge_e": 2.42, "atoms'_Hirshfeld_moments_muB": [0.0, 0.0], "moment_of_the_cell_muB": 0.0, "work_function_eV": 4.48, "distance_to_its_periodic_image_ang": 8.2, "atoms_from_its_middle_ang": ["W 1.14 -0.66 0.00", "W -1.14 0.66 0.00"], "nearest_slab_atoms_ang": ["O 0.03 0.05 1.38", "O 2.19 0.74 -0.87", "O -0.45 2.26 -0.87", "O 2.15 -2.18 -0.84", "O -2.97 0.77 -0.84", "Ti 0.42 0.73 -2.08", "Ti -2.13 -0.72 -2.05", "Ti 0.44 -2.21 -2.05", "Ti 3.11 -0.72 -2.08", "Ti -2.18 2.34 -2.08", "N -1.29 0.80 -3.28", "N 1.34 -0.72 -3.28"]}}, "lone_adatom": {"binding_against_the_free_atom_eV": {"r²SCAN+rVV10": 3.87, "RPBE": 3.53, "PBEsol": 5.04}, "in_r²SCAN+rVV10": {"each_atom's_nearest_in_the_slab_ang": ["O 1.94, O 1.94, O 1.94"], "heights_over_the_clean_slab's_highest_atom_but_H_ang": [0.89], "largest_move_of_a_slab_atom_but_H_ang": 0.28, "bader_charge_e": 1.32, "atoms'_Hirshfeld_moments_muB": [0.0], "moment_of_the_cell_muB": 0.0, "work_function_eV": 4.59}}, "free_atom's_unpaired_electrons": {"r²SCAN+rVV10": 6.0, "RPBE": 6.0, "PBEsol": 6.0}, "bulk_metal_cohesive_energy_eV": {"r²SCAN+rVV10": 8.35, "RPBE": 7.66, "PBEsol": 9.14}, "clean_slab_in_r²SCAN+rVV10": {"work_function_eV": 5.64}, "notes_on_the_results": {"doubts": ["With 2 W a reacted structure lies lower in r²SCAN+rVV10, so the intact ones that the energies use are only metastable."]}, "run_times": ["relaxations with a learned potential, and not DFT, 6 runs (109 to 110 atoms): 1 to 13 s each on one shared H100.", "search for a cluster's structures on the learned potential PET-MAD-S v1.6.0, 2 runs (109 to 110 atoms): 391 to 396 s each on 8 vCPUs (AMD EPYC, Intel Xeon).", "search for a cluster's structures on the learned potential PET-OMat-S v1.0.0, 2 runs (109 to 110 atoms): 160 to 259 s each on 8 vCPUs (AMD EPYC, Intel Xeon).", "r²SCAN+rVV10 points of a first look at a cluster, in the DFT code, 11 runs (109 to 110 atoms): 97 to 1,880 s each on 16 vCPUs (AMD EPYC, Intel Xeon).", "r²SCAN+rVV10 points of a first look at a cluster (first steps chosen on PET-MAD-S v1.6.0, corrected to them), in the DFT code, 5 runs (110 atoms): 120 to 365 s each on 16 vCPUs (AMD EPYC, Intel Xeon).", "r²SCAN+rVV10 points of a first look at a cluster (first steps chosen on PET-OMat-S v1.0.0, corrected to them), in the DFT code, 8 runs (109 to 110 atoms): 146 to 720 s each on 16 vCPUs (AMD EPYC, Intel Xeon).", "r²SCAN+rVV10 points that relax a cluster (first steps chosen on PET-MAD-S v1.6.0, corrected to them), in the DFT code, 2 runs (110 atoms): 154 to 796 s each on 16 vCPUs (AMD EPYC, Intel Xeon).", "r²SCAN+rVV10 points that relax a cluster, in the DFT code (110 atoms): 142 s on 16 vCPUs (AMD EPYC).", "r²SCAN+rVV10 points that relax a cluster (first steps chosen on PET-OMat-S v1.0.0, corrected to them), in the DFT code, 3 runs (109 to 110 atoms): 201 to 2,967 s each on 16 vCPUs (AMD EPYC, Intel Xeon).", "r²SCAN+rVV10 points that relax a cluster (first steps chosen on PET-MAD-S v1.6.0, corrected to them), in the DFT code (110 atoms): 476 s on 8 vCPUs (Intel Xeon).", "r²SCAN+rVV10 points that relax a cluster, with the search for lower states (first steps chosen on PET-OMat-S v1.0.0, corrected to them), in the DFT code, 2 runs (109 to 110 atoms): 1,109 to 4,830 s each on 32 vCPUs (Intel Xeon).", "r²SCAN+rVV10 points that relax a cluster, with the search for lower states (first steps chosen on PET-MAD-S v1.6.0, corrected to them), in the DFT code, 2 runs (110 atoms): 588 to 2,063 s each on 32 vCPUs (Intel Xeon).", "RPBE points that relax a cluster, with the search for lower states (first steps chosen on PET-OMat-S v1.0.0, corrected to them), in the DFT code, 2 runs (109 to 110 atoms): 489 to 737 s each on 32 vCPUs (AMD EPYC, AMD EPYC 9755).", "PBEsol points that relax a cluster, with the search for lower states (first steps chosen on PET-OMat-S v1.0.0, corrected to them), in the DFT code, 2 runs (109 to 110 atoms): 279 to 1,949 s each on 32 vCPUs (AMD EPYC, Intel Xeon).", "r²SCAN+rVV10 single points of a cluster lifted off its slab, with the search for lower states, in the DFT code, 2 runs (2 atoms): 114 to 133 s each on 8 vCPUs (Intel Xeon).", "RPBE points that relax a cluster, with the search for lower states (first steps chosen on PET-MAD-S v1.6.0, corrected to them), in the DFT code (110 atoms): 240 s on 32 vCPUs (AMD EPYC).", "PBEsol points that relax a cluster, with the search for lower states (first steps chosen on PET-MAD-S v1.6.0, corrected to them), in the DFT code (110 atoms): 311 s on 32 vCPUs (AMD EPYC).", "r²SCAN+rVV10 relaxation of a clean slab (108 atoms): 559 s on 16 vCPUs (AMD EPYC).", "test of whether clusters break a slab's bonds, on the learned potential PET-MAD-S v1.6.0 (112 atoms): 263 s on 4 vCPUs (AMD EPYC).", "test of whether clusters break a slab's bonds, on the learned potential PET-OMat-S v1.0.0 (112 atoms): 125 s on 4 vCPUs (AMD EPYC).", "drawing of a cluster's random starts, 14 runs (109 to 114 atoms): 2 to 4 s each on 4 vCPUs (AMD EPYC, Intel Xeon).", "RPBE relaxation of a clean slab, 2 runs (108 atoms): 32 to 301 s each on 16 vCPUs (AMD EPYC).", "PBEsol relaxation of a clean slab, 2 runs (108 atoms): 33 to 298 s each on 16 vCPUs (AMD EPYC).", "r²SCAN+rVV10 single point of a clean slab, with the search for lower states, in the DFT code (108 atoms): 525 s on 16 vCPUs (AMD EPYC).", "r²SCAN+rVV10 states of a free atom in the DFT code (1 atoms): 43 s on 8 vCPUs (AMD EPYC).", "r²SCAN+rVV10 relaxation of a bulk metal in the DFT code (1 atoms): 11 s on 8 vCPUs (AMD EPYC).", "RPBE single point of a clean slab, with the search for lower states, in the DFT code (108 atoms): 273 s on 16 vCPUs (AMD EPYC).", "RPBE states of a free atom in the DFT code (1 atoms): 16 s on 8 vCPUs (AMD EPYC).", "RPBE relaxation of a bulk metal in the DFT code (1 atoms): 8 s on 8 vCPUs (AMD EPYC).", "PBEsol single point of a clean slab, with the search for lower states, in the DFT code (108 atoms): 321 s on 16 vCPUs (AMD EPYC).", "PBEsol states of a free atom in the DFT code (1 atoms): 14 s on 8 vCPUs (AMD EPYC).", "PBEsol relaxation of a bulk metal in the DFT code (1 atoms): 8 s on 8 vCPUs (AMD EPYC)."]}